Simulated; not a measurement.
{"formula": "Tc3Se4F", "space_group": "P-1", "property": "magnetic ground state among collinear orders", "method": {"name": "r²SCAN+rVV10", "program": "dft", "known_error": "On insulators without a U in our tests, it told rightly whether a magnet has a net moment or is an antiferromagnet in 124 of 135, missed measured ordered moments by 0.4 μB on average, and gave an order to 9 of 22 that really have none. Its competing phases and elements may have used any of our builds. Put on one zero, their energies agreed within 0.13 meV per atom in nine of ten, but about one magnetic run in fifty ended in another state."}, "caution": "Some of these results are doubtful; see the notes after them.", "values": {"magnetic_order": "none", "kind_of_order_is_decided_in_this_method": true, "net_moment_μB_per_formula_unit": 0.0}, "structure": {"cell": {"a": 6.587, "b": 6.606, "c": 8.413, "alpha": 74.03, "beta": 64.3, "gamma": 85.7}, "sites": [["Tc", "2i", 0.1125, 0.2475, 0.4612], ["Tc", "2i", 0.1891, 0.6415, 0.2589], ["Tc", "2i", 0.2157, 0.5335, 0.5747], ["Se", "2i", 0.0856, 0.3548, 0.1627], ["Se", "2i", 0.139, 0.157, 0.7597], ["Se", "2i", 0.2985, 0.905, 0.3775], ["Se", "2i", 0.5028, 0.4172, 0.2921], ["F", "2i", 0.3861, 0.7885, 0.0077]], "relaxed_in": "r²SCAN+rVV10", "starting_structure": "a guess, made by putting other elements into another crystal's structure, and relaxing or resizing it with learned potentials"}, "ground_state": {"method": "r²SCAN+rVV10", "program": "dft", "energy_above_hull_meV_per_atom": 0}, "notes_on_the_results": {"notes": ["No moments survive from a start with parallel spins.", "At its size, the gap in r²SCAN+rVV10 is typically 20 to 40% too narrow, by our tests, and can be under half the real one."]}}